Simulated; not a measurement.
{"material": "P-3m1 BaMg₂Sb₂(0001) on P2₁/m Y₂S₃(10-1)", "family": "junctions of semiconductors and insulators", "design": {"substrate": "Y2S3", "film": "BaMg2Sb2", "fit": 1}, "method": "One abrupt interface between two stoichiometric slabs in vacuum, at 0 K, with the film strained to the substrate. Indices are on the axes of each space group's standard setting. Each crystal was relaxed beforehand in r²SCAN+rVV10 in VASP. The learned potential PET-MAD ranked its faces and endings, and with D3 chose the arrangement, and but for magnetic metals and some other magnets set the film's thinning and inner displacements and each slab's far face, which DFT holds as they are. r²SCAN+rVV10 in our DFT code (PAW, 480 eV, dipole correction) relaxed up to 6 Å on each side of the interface, and the same atoms of each slab alone, for up to three pairs of endings. The values are those of the pair with the highest work of separation less the cost of its two cuts, which is the potential's less what the bare slabs gain in DFT. Band edges are those of the unstrained bulk crystals in HSE06, plus any spin–orbit shift from r²SCAN in VASP, lined up by the atoms' potentials in each slab's middle, and followed to the interface along any field there.", "check_against_measurements": {"summary": "The valence offsets were compared with published measurements on 103 pairs, whatever face was measured, and the conduction offsets on 40, many of them derived from measured gaps. They were 0.91 and 0.93 eV off (root mean square). Half of the valence offsets were within 0.38 eV, but 19 missed by over 1 eV, and the worst by 3.9 eV. Sorted afterwards, those with a face that is said to be made neutral by a partly filled plane, or with a warning of a field, did no better than predicting no change, and those with a gap of over 6 eV were about 1.2 eV off. The work and the dipole are unchecked. About a fifth of the library was added after this comparison: most of its magnets, ordered alloys and semimetals, every crystal of over 24 atoms, and those with Pr, Nd or a noble gas.", "properties": {"valence offset": {"bar": "missed, with a mean error in a change of 0.92 eV, against a bar of 0.35 and 1.76 for predicting no change", "least_change_taken_as_resolved": "0.95 eV"}, "conduction offset": {"bar": "missed, with a mean error in a change of 0.70 eV, against a bar of 0.35 and 1.42 for predicting no change", "least_change_taken_as_resolved": "0.95 eV"}}}, "warnings": ["Only those faces of Y₂S₃ that have small cells were tried, so it may have one of lower energy.", "Nothing tests how far the two crystals would react in time, or whether this interface could be grown. Other faces, endings or oxygen contents can give very different values."], "caution": "Some of these results are doubtful; see the notes after them.", "substrate": {"formula": "Y2S3", "space_group": "P2_1/m", "lattice_lengths_A": [10.176, 4.015, 17.565], "face": "(10-1)", "cells_in_the_ending": 1, "outer_planes_before_relaxing": "YS, S at 0.5 Å, Y at 1.6 Å, YS₂ at 2.2 Å", "on_the_relaxed_bare_face": "each element's outermost atom lies at a depth of 0.0 Å for S and 0.3 Å for Y", "hse06_gap_eV": 2.34, "r2scan_rvv10_gap_without_spin_orbit_coupling_eV": 1.82, "spin_orbit_coupling_included": true, "bare_ionisation_energy_eV": 5.63, "bare_electron_affinity_eV": 3.29}, "film": {"formula": "BaMg2Sb2", "space_group": "P-3m1", "lattice_lengths_A": [4.776, 4.776, 8.149], "face": "(0001)", "cells_in_the_ending": 1, "outer_planes_before_relaxing": "Mg, Sb at 0.9 Å", "on_the_relaxed_bare_face": "each element's outermost atom lies at a depth of 0.0 Å for Mg, 0.6 Å for Sb and 2.9 Å for Ba", "note": "The lattice lengths are the unstrained crystal's, and the bare levels the strained film's.", "hse06_gap_eV": 1.17, "r2scan_rvv10_gap_without_spin_orbit_coupling_eV": 1.16, "spin_orbit_coupling_included": true, "bare_ionisation_energy_eV": 3.99, "bare_electron_affinity_eV": 2.82}, "fit": "8 cells of BaMg₂Sb₂(0001) on 2 of Y₂S₃(10-1), with [1-100] along [010], in 152.0 Å² and 240 atoms; the film is strained by −0.9% and −2.9% in the plane and +1.3% along its normal", "values": {"valence_offset_eV": 1.62, "conduction_offset_eV": 0.44, "work_of_separation_J_per_m2": 0.71, "shortest_distance_across_A": 2.36, "interface_dipole_eV": -0.03, "alignment": "staggered (type II), with the lower conduction edge in Y₂S₃ and the higher valence edge in BaMg₂Sb₂"}, "standard_errors": {}, "definitions": {"valence_offset_eV": "The film's valence edge less the substrate's.", "conduction_offset_eV": "The film's conduction edge less the substrate's.", "work_of_separation_J_per_m2": "The energy to part the interface into two relaxed slabs, with the film still strained.", "shortest_distance_across_A": "The shortest distance between an atom of the substrate and one of the film.", "interface_dipole_eV": "How far joining raises the film's levels against the substrate's, from where a common vacuum level puts them."}, "search": ["the learned potential PET-MAD, with D3's dispersion, relaxed 32 placings of 2 pairs of endings, and has a work of separation of 0.75 J/m² for this one", "Y₂S₃ ends, before relaxing and in one cell of its face, in YS, S at 0.5 Å, Y at 1.6 Å, YS₂ at 2.2 Å", "BaMg₂Sb₂ ends, before relaxing and in one cell of its face, in Mg, Sb at 0.9 Å"], "other_endings": ["in the same DFT with Y₂S₃ ending in S, Y at 0.7 Å, YS at 1.6 Å, S at 2.3 Å (the cut goes through a plane of S₂, and leaves it partly filled, with S), which ranks 0.13 J/m² behind: valence offset +1.84 eV, conduction offset +0.67 eV, dipole +0.14 eV and work of separation 0.47 J/m², with a bare ionisation energy of 5.69 eV for Y₂S₃ and Mg–S nearest across (its joined cell's furthest atom, of Mg, moved 2.56 Å; less sure, for a rearranged joined cell)"], "bonding": "shortest distance across 2.36 Å (Mg–S, the film's atom first); contacts within 1.17 times their covalent radii and 0.7 Å of both atoms' shortest: Mg–S 3.9 per nm² at 2.36–2.72 Å, Sb–Y 3.3 per nm² at 3.17–3.67 Å", "structure": {"cell_A": [[8.029, 0.0, 0.0], [0.0, 18.925, 0.0], [0.0, 0.0, 57.6]], "symbols": "S Y S Y S S Y S Y S S S Y Y S S Y Y S S S Y S Y S S Y S Y S S Y S Y S S Y S Y S S S Y Y S S Y Y S S S Y S Y S S Y S Y S S Y S Y S S Y S Y S S S Y Y S S Y Y S S S Y S Y S S Y S Y S S Y S Y S S Y S Y S S S Y Y S S Y Y S S S Y S Y S S Y S Y S Mg Sb Ba Sb Mg Mg Sb Ba Sb Mg Mg Sb Ba Sb Mg Mg Sb Ba Sb Mg Mg Sb Ba Sb Mg Mg Sb Ba Sb Mg Mg Sb Ba Sb Mg Mg Sb Ba Sb Mg Mg Sb Ba Sb Mg Mg Sb Ba Sb Mg Mg Sb Ba Sb Mg Mg Sb Ba Sb Mg Mg Sb Ba Sb Mg Mg Sb Ba Sb Mg Mg Sb Ba Sb Mg Mg Sb Ba Sb Mg Mg Sb Ba Sb Mg Mg Sb Ba Sb Mg Mg Sb Ba Sb Mg Mg Sb Ba Sb Mg Mg Sb Ba Sb Mg Mg Sb Ba Sb Mg Mg Sb Ba Sb Mg Mg Sb Ba Sb Mg", "substrate_atoms": 120, "positions_from_the_learned_potential_A": [[1.0, 8.21, 6.99], [1.0, 5.6, 7.28], [1.01, 2.93, 7.12], [3.01, 9.57, 8.33], [3.01, 5.48, 8.81], [1.0, 11.36, 8.67], [3.01, 2.66, 8.95], [1.01, 16.11, 9.82], [1.0, 13.51, 10.36], [1.0, 3.48, 10.68], [3.01, 8.26, 10.7], [3.01, 0.63, 10.88], [3.01, 5.32, 11.55], [3.01, 16.86, 11.47], [3.01, 14.17, 11.9], [1.0, 11.51, 12.26], [1.0, 8.86, 12.38], [1.01, 1.39, 12.62], [1.0, 6.22, 13.02], [1.0, 17.56, 13.38], [3.01, 3.36, 13.43], [3.01, 12.32, 13.85], [3.01, 9.43, 14.28], [1.0, 4.34, 15.14], [3.01, 14.82, 15.17], [1.0, 1.39, 15.43], [1.0, 16.45, 15.89], [1.0, 12.08, 15.96], [1.0, 9.36, 16.25], [1.0, 6.74, 16.45], [3.01, 4.09, 16.96], [3.01, 1.47, 17.16], [3.01, 17.67, 17.46], [3.01, 13.31, 17.53], [3.01, 9.44, 17.99], [1.0, 14.94, 18.24], [3.01, 6.49, 18.28], [1.0, 1.4, 19.14], [1.0, 17.44, 19.56], [1.0, 7.47, 19.99], [3.01, 12.19, 20.03], [3.02, 4.55, 20.37], [3.01, 9.42, 20.72], [3.02, 1.95, 21.01], [3.01, 18.22, 21.25], [1.02, 15.55, 21.52], [1.0, 12.87, 21.88], [1.02, 5.46, 21.9], [1.0, 10.23, 22.43], [1.0, 2.51, 22.69], [3.02, 7.36, 22.61], [2.98, 16.15, 23.11], [2.99, 13.59, 23.64], [1.02, 8.24, 24.26], [2.84, 18.13, 25.13], [1.17, 5.51, 24.68], [1.0, 1.22, 25.01], [3.06, 8.42, 26.0], [3.05, 5.67, 26.53], [3.08, 2.8, 25.64], [5.02, 8.21, 6.99], [5.02, 5.6, 7.28], [5.02, 2.93, 7.12], [7.02, 9.57, 8.33], [7.03, 5.48, 8.81], [5.01, 11.36, 8.67], [7.03, 2.66, 8.95], [5.02, 16.11, 9.82], [5.01, 13.51, 10.36], [5.02, 3.48, 10.68], [7.03, 8.26, 10.7], [7.03, 0.63, 10.88], [7.03, 5.32, 11.55], [7.03, 16.86, 11.47], [7.02, 14.17, 11.9], [5.02, 11.51, 12.26], [5.02, 8.86, 12.38], [5.02, 1.39, 12.62], [5.02, 6.22, 13.02], [5.02, 17.56, 13.38], [7.03, 3.36, 13.43], [7.03, 12.32, 13.85], [7.03, 9.43, 14.28], [5.02, 4.34, 15.14], [7.03, 14.82, 15.17], [5.02, 1.39, 15.43], [5.02, 16.45, 15.89], [5.02, 12.08, 15.96], [5.02, 9.36, 16.25], [5.02, 6.74, 16.45], [7.03, 4.09, 16.96], [7.03, 1.47, 17.16], [7.03, 17.67, 17.46], [7.03, 13.31, 17.53], [7.03, 9.44, 17.99], [5.02, 14.94, 18.24], [7.03, 6.49, 18.28], [5.02, 1.4, 19.14], [5.02, 17.44, 19.56], [5.02, 7.47, 19.99], [7.03, 12.19, 20.03], [7.03, 4.55, 20.37], [7.03, 9.41, 20.72], [7.02, 1.95, 20.99], [7.03, 18.22, 21.24], [4.98, 15.57, 21.53], [5.01, 12.88, 21.88], [5.02, 5.44, 21.92], [5.03, 10.24, 22.41], [5.03, 2.44, 22.71], [7.05, 7.32, 22.63], [7.02, 16.11, 23.05], [7.02, 13.55, 23.6], [5.04, 8.26, 24.24], [6.96, 17.92, 25.12], [4.96, 5.55, 24.68], [4.98, 0.98, 25.04], [7.02, 8.21, 26.02], [7.09, 5.37, 26.19], [6.94, 2.68, 25.72], [5.21, 18.83, 50.61], [6.53, 16.47, 50.02], [3.85, 16.47, 47.69], [5.18, 18.83, 45.48], [6.5, 16.47, 44.58], [5.19, 18.83, 42.57], [6.52, 16.47, 41.67], [3.84, 16.47, 39.44], [5.18, 18.83, 37.22], [6.5, 16.47, 36.32], [5.19, 18.83, 34.31], [6.52, 16.47, 33.41], [3.82, 16.5, 31.03], [5.13, 0.12, 28.62], [6.62, 16.74, 27.51], [5.21, 4.64, 50.61], [6.53, 2.27, 50.02], [3.85, 2.28, 47.69], [5.18, 4.64, 45.48], [6.5, 2.27, 44.58], [5.19, 4.64, 42.57], [6.52, 2.27, 41.67], [3.84, 2.27, 39.44], [5.18, 4.64, 37.22], [6.5, 2.27, 36.32], [5.19, 4.64, 34.31], [6.52, 2.27, 33.41], [3.85, 2.25, 31.33], [5.26, 4.82, 28.73], [6.8, 2.35, 28.13], [1.19, 2.27, 50.61], [2.52, 18.83, 50.02], [7.87, 18.84, 47.69], [1.16, 2.28, 45.48], [2.48, 18.83, 44.58], [1.18, 2.27, 42.57], [2.5, 18.83, 41.67], [7.85, 18.83, 39.44], [1.16, 2.28, 37.22], [2.48, 18.83, 36.32], [1.18, 2.27, 34.31], [2.5, 18.83, 33.41], [7.8, 18.69, 31.11], [1.28, 1.92, 29.06], [2.5, 18.37, 27.76], [5.21, 9.37, 50.61], [6.53, 7.0, 50.02], [3.85, 7.01, 47.69], [5.18, 9.37, 45.48], [6.5, 7.0, 44.58], [5.19, 9.37, 42.57], [6.52, 7.01, 41.67], [3.84, 7.01, 39.44], [5.18, 9.37, 37.22], [6.5, 7.0, 36.32], [5.19, 9.37, 34.31], [6.52, 7.01, 33.41], [3.82, 6.99, 31.18], [5.06, 9.57, 29.35], [6.68, 7.69, 28.36], [1.19, 7.01, 50.61], [2.52, 4.64, 50.02], [7.87, 4.64, 47.69], [1.16, 7.01, 45.48], [2.48, 4.64, 44.58], [1.18, 7.01, 42.57], [2.5, 4.64, 41.67], [7.85, 4.64, 39.44], [1.16, 7.01, 37.22], [2.48, 4.64, 36.32], [1.18, 7.01, 34.31], [2.5, 4.64, 33.41], [7.9, 4.54, 31.13], [1.2, 6.72, 28.9], [3.64, 2.56, 27.92], [5.21, 14.1, 50.61], [6.53, 11.74, 50.02], [3.85, 11.74, 47.69], [5.18, 14.1, 45.48], [6.5, 11.74, 44.58], [5.19, 14.1, 42.57], [6.52, 11.74, 41.67], [3.84, 11.74, 39.44], [5.18, 14.1, 37.22], [6.5, 11.74, 36.32], [5.19, 14.1, 34.31], [6.52, 11.74, 33.41], [3.76, 11.91, 31.18], [5.21, 14.33, 28.67], [6.43, 11.82, 28.27], [1.19, 11.74, 50.61], [2.52, 9.37, 50.02], [7.87, 9.37, 47.69], [1.16, 11.74, 45.48], [2.48, 9.37, 44.58], [1.18, 11.74, 42.57], [2.5, 9.37, 41.67], [7.85, 9.37, 39.44], [1.16, 11.74, 37.22], [2.48, 9.37, 36.32], [1.18, 11.74, 34.31], [2.5, 9.37, 33.41], [7.9, 9.4, 31.26], [1.12, 11.68, 28.85], [2.45, 9.27, 28.21], [1.19, 16.47, 50.61], [2.52, 14.1, 50.02], [7.87, 14.11, 47.69], [1.16, 16.47, 45.48], [2.48, 14.1, 44.58], [1.18, 16.47, 42.57], [2.5, 14.1, 41.67], [7.85, 14.1, 39.44], [1.16, 16.47, 37.22], [2.48, 14.1, 36.32], [1.18, 16.47, 34.31], [2.5, 14.1, 33.41], [7.8, 14.08, 31.1], [1.07, 16.33, 28.83], [2.49, 14.01, 28.08]], "relaxed_positions_A": [[1.0, 8.21, 6.99], [1.0, 5.6, 7.28], [1.01, 2.93, 7.12], [3.01, 9.57, 8.33], [3.01, 5.48, 8.81], [1.0, 11.36, 8.67], [3.01, 2.66, 8.95], [1.01, 16.11, 9.82], [1.0, 13.51, 10.36], [1.0, 3.48, 10.68], [3.01, 8.26, 10.7], [3.01, 0.63, 10.88], [3.01, 5.32, 11.55], [3.01, 16.86, 11.47], [3.01, 14.17, 11.9], [1.0, 11.51, 12.26], [1.0, 8.86, 12.38], [1.01, 1.39, 12.62], [1.0, 6.22, 13.02], [1.0, 17.56, 13.38], [3.01, 3.36, 13.43], [3.01, 12.32, 13.85], [3.01, 9.43, 14.28], [1.0, 4.34, 15.14], [3.01, 14.82, 15.17], [1.0, 1.39, 15.43], [1.0, 16.45, 15.89], [1.0, 12.08, 15.96], [1.0, 9.36, 16.25], [1.0, 6.74, 16.45], [3.01, 4.09, 16.96], [3.01, 1.47, 17.16], [3.01, 17.67, 17.46], [3.01, 13.31, 17.53], [3.01, 9.44, 17.99], [1.0, 14.94, 18.24], [3.01, 6.49, 18.28], [1.0, 1.4, 19.14], [1.0, 17.44, 19.56], [1.0, 7.47, 19.99], [3.01, 12.19, 20.03], [3.02, 4.55, 20.35], [3.01, 9.41, 20.73], [3.02, 1.95, 21.03], [3.01, 18.21, 21.24], [1.02, 15.54, 21.5], [1.0, 12.86, 21.91], [1.02, 5.45, 21.91], [1.0, 10.22, 22.43], [1.0, 2.51, 22.72], [3.01, 7.35, 22.61], [2.98, 16.14, 23.11], [3.0, 13.58, 23.65], [1.02, 8.25, 24.27], [2.83, 18.13, 25.12], [1.16, 5.5, 24.67], [1.01, 1.26, 25.1], [3.05, 8.42, 25.99], [3.04, 5.67, 26.53], [3.12, 2.81, 25.63], [5.02, 8.21, 6.99], [5.02, 5.6, 7.28], [5.02, 2.93, 7.12], [7.02, 9.57, 8.33], [7.03, 5.48, 8.81], [5.01, 11.36, 8.67], [7.03, 2.66, 8.95], [5.02, 16.11, 9.82], [5.01, 13.51, 10.36], [5.02, 3.48, 10.68], [7.03, 8.26, 10.7], [7.03, 0.63, 10.88], [7.03, 5.32, 11.55], [7.03, 16.86, 11.47], [7.02, 14.17, 11.9], [5.02, 11.51, 12.26], [5.02, 8.86, 12.38], [5.02, 1.39, 12.62], [5.02, 6.22, 13.02], [5.02, 17.56, 13.38], [7.03, 3.36, 13.43], [7.03, 12.32, 13.85], [7.03, 9.43, 14.28], [5.02, 4.34, 15.14], [7.03, 14.82, 15.17], [5.02, 1.39, 15.43], [5.02, 16.45, 15.89], [5.02, 12.08, 15.96], [5.02, 9.36, 16.25], [5.02, 6.74, 16.45], [7.03, 4.09, 16.96], [7.03, 1.47, 17.16], [7.03, 17.67, 17.46], [7.03, 13.31, 17.53], [7.03, 9.44, 17.99], [5.02, 14.94, 18.24], [7.03, 6.49, 18.28], [5.02, 1.4, 19.14], [5.02, 17.44, 19.56], [5.02, 7.47, 19.99], [7.03, 12.19, 20.03], [7.03, 4.55, 20.36], [7.03, 9.41, 20.72], [7.02, 1.95, 21.01], [7.03, 18.21, 21.23], [4.98, 15.55, 21.52], [5.01, 12.87, 21.91], [5.02, 5.45, 21.92], [5.03, 10.23, 22.42], [5.03, 2.45, 22.71], [7.05, 7.32, 22.62], [7.02, 16.12, 23.05], [7.02, 13.55, 23.62], [5.04, 8.25, 24.24], [6.98, 17.92, 25.11], [4.98, 5.55, 24.68], [4.99, 0.95, 25.04], [7.02, 8.21, 26.03], [7.1, 5.37, 26.21], [6.91, 2.7, 25.71], [5.18, 18.82, 50.61], [6.5, 16.45, 50.02], [3.82, 16.46, 47.69], [5.15, 18.82, 45.47], [6.47, 16.45, 44.57], [5.16, 18.82, 42.56], [6.49, 16.45, 41.66], [3.81, 16.45, 39.44], [5.15, 18.82, 37.21], [6.47, 16.45, 36.31], [5.16, 18.82, 34.3], [6.49, 16.45, 33.41], [3.79, 16.47, 31.04], [5.13, 0.11, 28.61], [6.6, 16.71, 27.52], [5.18, 4.62, 50.61], [6.5, 2.26, 50.02], [3.82, 2.26, 47.69], [5.15, 4.63, 45.47], [6.47, 2.26, 44.57], [5.16, 4.62, 42.56], [6.49, 2.26, 41.66], [3.81, 2.26, 39.44], [5.15, 4.63, 37.21], [6.47, 2.26, 36.31], [5.16, 4.62, 34.3], [6.49, 2.26, 33.41], [3.8, 2.24, 31.34], [5.25, 4.81, 28.74], [6.77, 2.35, 28.11], [1.16, 2.26, 50.61], [2.49, 18.82, 50.02], [7.84, 18.82, 47.69], [1.13, 2.26, 45.47], [2.45, 18.82, 44.57], [1.15, 2.26, 42.56], [2.47, 18.82, 41.66], [7.83, 18.82, 39.44], [1.13, 2.26, 37.21], [2.45, 18.82, 36.31], [1.15, 2.26, 34.3], [2.47, 18.82, 33.41], [7.78, 18.68, 31.12], [1.26, 1.87, 28.99], [2.51, 18.33, 27.76], [5.18, 9.36, 50.61], [6.5, 6.99, 50.02], [3.82, 6.99, 47.69], [5.15, 9.36, 45.47], [6.47, 6.99, 44.57], [5.16, 9.36, 42.56], [6.49, 6.99, 41.66], [3.81, 6.99, 39.44], [5.15, 9.36, 37.21], [6.47, 6.99, 36.31], [5.16, 9.36, 34.3], [6.49, 6.99, 33.41], [3.79, 7.0, 31.2], [5.04, 9.57, 29.33], [6.63, 7.66, 28.37], [1.16, 6.99, 50.61], [2.49, 4.62, 50.02], [7.84, 4.63, 47.69], [1.13, 6.99, 45.47], [2.45, 4.62, 44.57], [1.15, 6.99, 42.56], [2.47, 4.63, 41.66], [7.83, 4.63, 39.44], [1.13, 6.99, 37.21], [2.45, 4.62, 36.31], [1.15, 6.99, 34.3], [2.47, 4.63, 33.41], [7.87, 4.55, 31.15], [1.17, 6.69, 28.88], [3.65, 2.54, 27.91], [5.18, 14.09, 50.61], [6.5, 11.72, 50.02], [3.82, 11.73, 47.69], [5.15, 14.09, 45.47], [6.47, 11.72, 44.57], [5.16, 14.09, 42.56], [6.49, 11.72, 41.66], [3.81, 11.72, 39.44], [5.15, 14.09, 37.21], [6.47, 11.72, 36.31], [5.16, 14.09, 34.3], [6.49, 11.72, 33.41], [3.73, 11.89, 31.18], [5.17, 14.32, 28.6], [6.39, 11.81, 28.23], [1.16, 11.72, 50.61], [2.49, 9.36, 50.02], [7.84, 9.36, 47.69], [1.13, 11.72, 45.47], [2.45, 9.36, 44.57], [1.15, 11.72, 42.56], [2.47, 9.36, 41.66], [7.83, 9.36, 39.44], [1.13, 11.72, 37.21], [2.45, 9.36, 36.31], [1.15, 11.72, 34.3], [2.47, 9.36, 33.41], [7.87, 9.4, 31.26], [1.08, 11.65, 28.84], [2.44, 9.26, 28.2], [1.16, 16.45, 50.61], [2.49, 14.09, 50.02], [7.84, 14.09, 47.69], [1.13, 16.45, 45.47], [2.45, 14.09, 44.57], [1.15, 16.45, 42.56], [2.47, 14.09, 41.66], [7.83, 14.09, 39.44], [1.13, 16.45, 37.21], [2.45, 14.09, 36.31], [1.15, 16.45, 34.3], [2.47, 14.09, 33.41], [7.76, 14.06, 31.09], [1.05, 16.3, 28.83], [2.44, 13.97, 28.05]], "largest_force_eV_per_A": 0.065}, "notes_on_the_results": {"warnings": ["The joined cell has rearranged, moving an atom of Mg in BaMg₂Sb₂ by 2.4 Å, and another search could end elsewhere."]}, "run_times": ["structure search with the learned potential PET-MAD and D3 (240 atoms): 697 s on 16 vCPUs (AMD EPYC).", "r²SCAN+rVV10 potentials and edges of a bulk crystal in our DFT code, 2 runs (5 to 30 atoms): 6 to 10 s each on 16 vCPUs (AMD EPYC).", "HSE06 band edges of a bulk crystal in our DFT code (30 atoms): 9 s on 60 vCPUs (AMD EPYC).", "HSE06 band edges of a bulk crystal in our DFT code (5 atoms): 8 s on 16 vCPUs (AMD EPYC).", "r²SCAN+rVV10 relaxation of a slab in our DFT code, 5 runs (120 to 240 atoms): 109 to 1,595 s each on 16 vCPUs (AMD EPYC, Intel Xeon).", "r²SCAN+rVV10 single point of a slab in our DFT code, 2 runs (240 atoms): 394 to 619 s each on 60 vCPUs (AMD EPYC, Intel Xeon).", "r²SCAN+rVV10 single point of a slab in our DFT code, 3 runs (120 atoms): 98 to 212 s each on 16 vCPUs (AMD EPYC, Intel Xeon)."]}